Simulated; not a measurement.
{"formula": "Hf2Ir5Pt", "space_group": "Pbam", "property": "orbital make-up of the electronic states", "method": {"name": "r²SCAN, with Löwdin's projections of the states", "program": "our DFT code", "known_error": "In our tests on 61 crystals, our DFT code and VASP agreed within 0.05 eV on a centre and 1 point on a share nine times in ten, but another choice of orbitals often changes a share by 10 to 60% of itself, and typically moves a centre by 0.1 eV, or by 0.3 for an early metal's d and 0.7 for a metal's p."}, "notes": ["Our DFT code projects the states on free atoms' orbitals, made orthogonal by Löwdin's method, and our own script averages over energy, so counts and shares are approximate.", "A shell's centre is the mean energy of the middle 80% of its filled states, over all its element's atoms, and its marks are the means around their 10% and 90% points. Its count includes its share of the bonds, so a formally empty shell has one too.", "Energies are from the Fermi level, and states are counted down to −12 eV, or −17 for Hf 5d. A shell may have gaps between its marks, so its centre is a mean and needn't be a level. Weight in a distant band can pull a mark far out, and the centre too.", "Densities of states are of both spins, and are converged to about 5%, except beside narrow peaks and in dips. Those at the Fermi level are averaged over about 0.1 eV, so beside a steep edge they take in its tail.", "The rest of the states lies in shells that aren't named, such as most elements' outer s, or in no orbital, as between the atoms. Most metals' empty p shells aren't projected on, so their neighbours' counts and shares take in part of that weight.", "These states are calculated without spin–orbit coupling, which would split Hf 5d, Ir 5d and Pt 5d."], "values": {"filled_shells": {"Hf 5d": {"electrons_per_atom": 3.0, "centre_eV": -3.39, "lower_mark_eV": -6.1, "upper_mark_eV": -0.7}, "Ir 5d": {"electrons_per_atom": 7.9, "centre_eV": -3.03, "lower_mark_eV": -5.6, "upper_mark_eV": -0.8}, "Pt 5d": {"electrons_per_atom": 8.8, "centre_eV": -3.98, "lower_mark_eV": -5.9, "upper_mark_eV": -1.5}}, "states_at_the_fermi_level_per_eV_per_atom": 0.48, "mean_states_per_eV_per_atom_in_ranges_from_the_fermi_level": {"−1.5 to 0 eV": 1.04, "−0.3 to 0 eV": 0.65, "0 to 0.3 eV": 0.4, "0 to 1.5 eV": 0.39}, "shares_at_the_fermi_level_percent": {"Ir 5d": 67, "Hf 5d": 11, "Pt 5d": 7, "the rest": 16}, "states_at_the_fermi_level_per_eV_per_atom_of_its_element": {"Hf 5d": 0.2, "Ir 5d": 0.52, "Pt 5d": 0.26}}, "structure": {"cell": {"a": 5.579, "b": 11.167, "c": 3.957}, "sites": [["Hf", "4g", 0.2456, 0.1267, 0], ["Ir", "2b", 0, 0, 0.5], ["Ir", "4g", 0.2493, 0.3741, 0], ["Ir", "4h", 0.0023, 0.7516, 0.5], ["Pt", "2d", 0, 0.5, 0.5]], "relaxed_in": "r²SCAN", "starting_structure": "a guess, made by putting other elements into another crystal's structure, and relaxing or resizing it with learned potentials"}, "ground_state": {"method": "r²SCAN", "program": "our DFT code", "energy_above_hull_meV_per_atom": 0, "magnetic_order": "none"}, "notes_on_the_results": {"notes": ["Within 1.5 eV of the Fermi level the density of states, per eV and atom and averaged over about 0.1 eV, is highest (1.51) at −1.30 eV. Within 1.5 eV of the Fermi level it is lowest (0.17) at the upper end of that range."]}, "run_times": {"this_property": ["Our DFT code, r²SCAN single point with density of states (16 atoms, 252 k-points, 1,224-point k-mesh for the density of states): 74 s on 16 vCPUs (AMD EPYC)."]}}